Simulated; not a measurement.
{"formula": "Ba2Cd(OH)6", "space_group": "P2_1/c", "property": "effective masses", "method": {"name": "r²SCAN without spin–orbit coupling or phonons, as the bare bands' conductivity masses, averaged over each edge's carriers at 300 K", "program": "The DFT code and BoltzTraP2 26.3.1", "known_error": "We have no test on bands as narrow as its holes', whose masses depend strongly on the functional, and whose real carriers often hop as small polarons, while in our tests the electrons' masses of 12 semiconductors were 8% off HSE06's."}, "notes": ["A carrier's mass is the harmonic mean over directions.", "The distance to the next band is the least at one k-point, among the states within 0.1 eV of the edge.", "The remaining notes are on the crystal's structure and ground state.", "The gap in r²SCAN is typically 20 to 30% too narrow, by our tests."], "values": {"electron_mass_mₑ": 0.42, "electron_masses_by_direction_mₑ": {"along b": 0.41, "at 16° from a": 0.42, "at 16° from the normal to the ab plane": 0.43}, "electron_density_of_states_mass_mₑ": 0.42, "effective_density_of_conduction_states_at_300_K_per_cm3": 6.8e+18, "conduction_bottom_at": "Γ", "distance_to_the_next_conduction_band_eV": 1.9, "hole_mass_mₑ": 5.3, "hole_masses_by_direction_mₑ": {"along b": 4.1, "at 10° from c": 4.5, "at 10° from the normal to the bc plane": 9.9}, "hole_density_of_states_mass_mₑ": 5.1, "effective_density_of_valence_states_at_300_K_per_cm3": 2.9e+20, "valence_top_at": "Γ", "distance_to_the_next_valence_band_eV": 0.03}, "structure": {"cell": {"a": 6.046, "b": 6.554, "c": 10.498, "beta": 124.63}, "sites": [["Ba", "4e", 0.274, 0.0668, 0.7457], ["Cd", "2a", 0, 0, 0], ["O", "4e", 0.164, 0.0295, 0.2573], ["O", "4e", 0.2252, 0.7088, 0.0415], ["O", "4e", 0.3809, 0.2154, 0.0513], ["H", "4e", 0.2947, 0.1787, 0.4731], ["H", "4e", 0.3076, 0.5681, 0.8178], ["H", "4e", 0.3162, 0.7105, 0.9898]], "relaxed_in": "r²SCAN", "starting_structure": "a guess, made by putting other elements into another crystal's structure, and relaxing or resizing it with learned potentials"}, "ground_state": {"method": "r²SCAN", "program": "dft", "energy_above_hull_meV_per_atom": 0, "magnetic_order": "none"}, "run_times": {"this_property": ["r²SCAN single point with band energies, 6 runs (30 atoms, 36 k-points): from 7 s (bands at 41 k-points) to 19 s (bands at 320 k-points) on 16 vCPUs (AMD EPYC), summing to 84 s.", "BoltzTraP2, band interpolation and Boltzmann transport (30 atoms, 5 bands, 590 irreducible k-points): 19 s on 4 vCPUs (AMD EPYC).", "Together these used 24 vCPU-minutes."]}}